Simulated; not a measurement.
{"property": "ideal shear strength", "host": "SiO2", "host_structure": "α-cristobalite", "load": "shear on (0 1 1) along [1 0 0]", "series": ["Ideal strengths of α-cristobalite SiO2", "The ideal strength of α-cristobalite crystals in shear on (0 1 1) along [1 0 0]"], "definition": "The crystal's (0 1 1) planes, whose normal is z, are sheared evenly towards [1 0 0], which is x, with its atoms and the other five stresses relaxed. The ideal strength is the first peak of the true stress against the engineering strain, along a path that keeps the cell's periodicity and the symmetry that the load leaves. It is an upper bound for a crystal with no defects, and real ones usually fail far below it.", "method": "r²SCAN, PBEsol and RPBE each relaxed the crystal and followed its own path, in VASP 6.6.1 (a patched build), in a cell of 12 atoms with 128 k-points and Gaussian smearing of 0.07 eV. All values are from plane waves to 600 eV and the PAW datasets Si and O_GW_new. Stresses were corrected for the basis's Pulay stress. An optimiser of ours relaxed whatever the load's symmetry leaves free, until what was left should change the stress by about 1% or 0.02 GPa, though a point, even the peak, can be some 6% high where the crystal is about to give way. The highest point was then nudged, within that symmetry, and relaxed again more tightly. A fall of under 2% or 0.03 GPa isn't counted as a peak. The peak is the highest calculated point, so its strain can be off by half a step, and its stress can be about 2% low. HSE06 is a single point at r²SCAN's peak, on 32 k-points. Its stress is the slope of its energy along that path, with r²SCAN's change to the finer mesh added, so it only estimates its own peak. The runs had no spin. r²SCAN's path was tested near its highest stress, and further back if it was unstable there. The test took the phonons by finite displacements (Phonopy), at Γ alone, and long waves in every direction from the elastic constants under that stress. It misses instabilities at other wavevectors, and any that has healed by that strain. Wavevectors are in the conventional cell's reciprocal vectors. Gaps are those on the k-mesh. There is no spin–orbit coupling, zero-point motion or temperature.", "known_errors": "On the cases calculated so far, the main method missed its check against published measurements, most of them taken from abstracts or at second hand: a crystal's lowest limit in shear differed from the stress at an indenter's first pop-in by 38% (1.9 GPa) at the median of 22 crystals, and was the higher in 12, and the order was right in 83% of the pairs whose measurements differ by over 30%. In a sample of cases, a finer k-mesh with less smearing moved most peaks by under 1%, but several metals' by up to 7%. Where a curve pauses, the mesh can also decide whether that pause counts as the first peak, and so change the value severalfold. Single points in a second code, our DFT code, on the same structures gave most peak stresses within 2%, and all over 1 GPa within 6%. Where PBEsol's peak was estimated in the same way as HSE06's, as a test, it missed that functional's own by 1% at the median, but by over 10% in a few cases.", "peak_stress_GPa": {"r2SCAN": 18.0, "PBEsol": 16.6, "RPBE": 13.8, "HSE06": 18.1}, "agreement": "The methods span 4.3 GPa, or 26% of their mean size.", "strain_at_the_peak_percent": {"r2SCAN": 50.7, "PBEsol": 50.7, "RPBE": 42.0}, "how_the_path_ends": {"r2SCAN and PBEsol": "The stress passes through a smooth peak.", "RPBE": "The stress falls steeply or the crystal gives way between the peak and a strain of 42.9%."}, "earlier_instability": "In r²SCAN the path becomes unstable at about 47.8% strain and 17.2 GPa, which is 95% of its highest stress, by a long elastic wave that runs along about (-0.8, 0, 0.6) in x, y and z and moves the atoms along (-0.3, -0.2, -0.9). Beyond that the crystal would leave this path. It may fail there, or turn into a less symmetric form that carries more, which wasn't followed.", "peak_stress_over_modulus_under_this_load_r2SCAN": 0.507, "unstrained_crystal": {"space_group": "P4_12_12 (92)", "conventional_cell_to_which_the_indices_refer": {"r2SCAN": {"a_ang": 4.97, "c_ang": 6.899}, "PBEsol": {"a_ang": 5.024, "c_ang": 7.001}, "RPBE": {"a_ang": 5.134, "c_ang": 7.18}}, "modulus_under_this_load_from_the_elastic_constants_r2SCAN_GPa": 36, "the_same_from_a_parabola_through_the_path's_first_three_points_r2SCAN_GPa": 37, "structure_r2SCAN": {"cell_ang": [[4.97, 0.0, 0.0], [0.0, 2.905, 4.033], [0.0, -5.597, 4.033]], "atoms_ang": ["Si 1.508 0.882 1.224", "Si 3.462 -0.775 4.825", "Si 0.977 0.935 4.248", "Si 3.993 -3.627 3.817", "O 1.181 -0.698 1.186", "O 3.789 -1.239 6.336", "O 1.931 -0.278 4.719", "O 3.039 -4.458 4.819", "O 1.304 1.399 2.737", "O 3.667 -2.047 3.855", "O 0.554 -3.884 4.255", "O 4.416 0.438 4.354"]}}, "path_r2SCAN": {"columns": ["strain_percent", "stress_GPa", "energy_meV_per_atom", "volume_change_percent", "strain_along_z_percent", "the_Si–O_bond_that_stretches_most_ang", "gap_eV"], "rows": ["0.0 | 0.0 | 0.0 | 0.0 | 0.0 | 1.613 | 6.36", "1.4 | 0.5 | 0.3 | 0.0 | 0.0 | 1.614 | 6.36", "3.5 | 1.24 | 1.9 | -0.1 | 0.0 | 1.615 | 6.35", "7.0 | 2.46 | 7.7 | -0.9 | -0.2 | 1.617 | 6.32", "10.5 | 3.64 | 17.3 | -2.0 | -0.5 | 1.619 | 6.27", "14.0 | 4.8 | 30.5 | -3.3 | -0.9 | 1.622 | 6.2", "17.5 | 5.94 | 47.5 | -4.7 | -1.4 | 1.625 | 6.1", "21.0 | 7.06 | 67.9 | -6.2 | -2.1 | 1.629 | 5.98", "24.5 | 8.19 | 92.0 | -7.8 | -2.9 | 1.632 | 5.83", "28.0 | 9.36 | 119.6 | -9.4 | -3.8 | 1.636 | 5.65", "31.5 | 10.6 | 150.8 | -10.9 | -4.8 | 1.639 | 5.44", "35.0 | 11.9 | 186.1 | -12.2 | -5.7 | 1.643 | 5.2", "38.5 | 13.4 | 225.9 | -13.4 | -6.7 | 1.648 | 4.93", "42.0 | 14.9 | 270.6 | -14.4 | -7.7 | 1.652 | 4.63", "45.5 | 16.5 | 320.8 | -15.3 | -8.7 | 1.658 | 4.31", "47.2 | 17.0 | 348.2 | -15.4 | -9.1 | 1.661 | 4.15", "49.0 | 17.6 | 377.7 | -15.6 | -9.6 | 1.664 | 3.99", "50.7 | 18.0 | 408.1 | -15.7 | -10.1 | 1.667 | 3.8", "52.5 | 17.9 | 442.6 | -15.6 | -10.5 | 1.67 | 3.59", "56.0 | 10.2 | 563.9 | -18.6 | -11.7 | 1.692 | 2.27"]}, "tests_of_stability_r2SCAN": {"columns": ["strain_percent", "lowest_phonon", "stiffness_of_the_softest_long_wave_GPa"], "rows": ["35.0 | 3.15 THz at Γ | 14.8", "45.5 | 2.70 THz at Γ | 8.0", "47.2 | 2.45 THz at Γ | 2.8", "49.0 | 2.09 THz at Γ | -6.8"]}, "path_PBEsol_strain_percent_and_stress_GPa": "0.0 0.0; 1.4 0.47; 3.5 1.15; 7.0 2.29; 10.5 3.39; 14.0 4.46; 17.5 5.5; 21.0 6.52; 24.5 7.56; 28.0 8.61; 31.5 9.71; 35.0 10.9; 38.5 12.2; 42.0 13.7; 45.5 15.2; 47.2 15.8; 49.0 16.3; 50.7 16.6; 52.5 16.5; 56.0 8.21", "path_RPBE_strain_percent_and_stress_GPa": "0.0 0.0; 1.4 0.49; 3.5 1.23; 7.0 2.44; 10.5 3.62; 14.0 4.77; 17.5 5.9; 21.0 6.99; 24.5 8.08; 28.0 9.17; 31.5 10.3; 35.0 11.5; 38.5 12.7; 42.0 13.8", "at_the_highest_stress_r2SCAN": {"space_group": "P1 (1)", "stresses_xx_yy_zz_yz_xz_xy_GPa_tension_positive": [0.0, -0.01, 0.0, 0.01, 18.0, 0.01], "bonds_in_the_cell_with_their_lengths_unstrained_and_here_ang": ["1 Si–O: 1.61 to 1.67", "2 Si–O: 1.61 to 1.66", "3 Si–O: 1.61 to 1.65", "2 Si–O: 1.61 to 1.64", "5 Si–O: 1.61 to 1.63", "1 Si–O: 1.61 to 1.62", "2 Si–O: 1.61 to 1.60"], "structure": {"cell_ang": [[4.553, 0.0, 0.0], [2.676, 2.297, 3.626], [0.833, -6.402, 3.626]], "atoms_ang": ["Si 2.062 0.621 1.042", "Si 5.548 -1.562 4.462", "Si 3.164 0.406 3.973", "Si 4.960 -4.455 3.209", "O 1.187 -0.723 1.241", "O 6.651 -2.206 5.494", "O 4.036 -0.908 4.388", "O 4.262 -5.790 3.831", "O 2.844 0.968 2.464", "O 5.063 -2.871 3.581", "O 1.954 -4.816 3.713", "O 6.227 -0.089 4.300"]}}, "gaps_there_on_HSE06's_mesh_eV": {"HSE06": 5.0, "r2SCAN": 3.8}, "run_times": ["r²SCAN relaxation of the crystal, in VASP (12 atoms): 330 s on 32 vCPUs (Intel Xeon).", "r²SCAN relaxations along the path, in VASP, 3 runs (12 atoms): 1,219 to 1,440 s each on 32 vCPUs (AMD EPYC, Intel Xeon).", "HSE06 single point at the peak, in VASP (12 atoms): 546 s on 32 vCPUs (AMD EPYC).", "r²SCAN single point at the peak, in VASP (12 atoms): 20 s on 32 vCPUs (AMD EPYC).", "r²SCAN phonons and stiffness of the unstrained crystal, in VASP (24 atoms): 774 s on 32 vCPUs (AMD EPYC).", "r²SCAN phonons and stiffness of the strained crystal, in VASP, 4 runs (12 atoms): 2,390 to 2,927 s each on 32 vCPUs (AMD EPYC).", "PBEsol relaxation of the crystal, in VASP (12 atoms): 84 s on 32 vCPUs (Intel Xeon).", "PBEsol relaxations along the path, in VASP, 2 runs (12 atoms): 1,225 to 1,849 s each on 32 vCPUs (Intel Xeon).", "RPBE relaxation of the crystal, in VASP (12 atoms): 97 s on 32 vCPUs (AMD EPYC).", "RPBE relaxations along the path, in VASP, 5 runs (12 atoms): 396 to 2,063 s each on 32 vCPUs (AMD EPYC)."]}